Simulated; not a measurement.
{"formula": "BeCN2", "space_group": "I-42d", "property": "dielectric response", "method": {"name": "r²SCAN perturbation theory, at 0 K", "program": "dft", "known_error": "In our tests against measurements, in r²SCAN, electronic permittivities of main-group and closed-shell compounds were typically 4% too high (65 crystals), and static ones under 20 were 4% off (85, mostly measured at room temperature)."}, "notes": ["The indices and the reflectance, at normal incidence, hold well below the gap and above the vibrations, and the polarisability is by Clausius and Mossotti's relation. A single permittivity is a mean over directions, and the single index and the reflectance follow from the mean electronic permittivity. The principal indices are listed lowest first, and the birefringence is their spread.", "Tensors have x along a and y in the plane of a and b, and a Born tensor is that of the atom at its site's listed position, with a row for each direction of the field.", "The listed frequencies are harmonic, at Γ and transverse, with each degenerate set given once. Stability away from Γ wasn't calculated.", "The static permittivity is for a cell that keeps its shape, so it leaves out any part from a piezoelectric strain.", "The remaining notes are on the crystal's structure and ground state.", "The gap in r²SCAN is typically 20 to 30% too narrow, by our tests."], "caution": "The crystal's structure or ground state is in some doubt; see the notes after the results.", "structure": {"cell": {"a": 7.723, "c": 5.052}, "sites": [["Be", "8d", 0.0525, 0.25, 0.125], ["C", "8d", 0.5624, 0.25, 0.125], ["N", "16e", 0.0708, 0.6977, 0.3977]], "relaxed_in": "r²SCAN", "starting_structure": "a guess, made by putting other elements into another crystal's structure, and relaxing or resizing it with learned potentials"}, "values": {"static_permittivity": 6.51, "electronic_permittivity": 3.51, "ionic_permittivity": 3.0, "refractive_index": 1.87, "principal_refractive_indices": [1.696, 1.696, 2.185], "birefringence": 0.489, "reflectance_below_the_gap": 0.092, "electronic_polarisability_Å3_per_formula_unit": 4.1, "static_permittivity_tensor": [[5.27, 0, 0], [0, 5.27, 0], [0, 0, 9.0]], "electronic_permittivity_tensor": [[2.88, 0, 0], [0, 2.88, 0], [0, 0, 4.77]], "born_charges_e": [{"site": "Be", "mean": 2.14, "tensor": [[2.05, 0, 0], [0, 1.8, -0.18], [0, -0.56, 2.58]]}, {"site": "C", "mean": 1.51, "tensor": [[0.18, 0, 0], [0, 0.67, 1.15], [0, 1.3, 3.69]]}, {"site": "N", "mean": -1.83, "tensor": [[-1.15, 0.27, -0.12], [0.26, -1.2, -0.62], [0.22, -0.81, -3.13]]}], "infrared_active_frequencies_cm-1": [143, 193, 279, 309, 383, 457, 508, 526, 620, 626, 651, 724, 741, 752, 1376, 2141, 2164], "permittivity_that_each_adds": [0.01, 0.0, 0.02, 0.0, 0.07, 0.01, 0.14, 0.88, 0.02, 0.47, 0.39, 0.01, 0.18, 0.55, 0.0, 0.22, 0.02], "other_optical_frequencies_cm-1": [206, 226, 343, 345, 358, 396, 480, 535, 573, 648, 651, 719, 725, 776, 1368, 1384, 2140], "highest_polar_longitudinal_frequency_cm-1": 2295}, "ground_state": {"method": "r²SCAN", "program": "dft", "energy_above_hull_meV_per_atom": 61, "magnetic_order": "none"}, "notes_on_the_results": {"notes": ["Of the 3.00 that the ions add to the mean permittivity, 0.88 comes from the vibration at 526 cm⁻¹ (kinetic energy 64% Be and 29% C), 0.55 from that at 752 cm⁻¹ (54% Be, 30% N and 16% C) and 0.47 from that at 626 cm⁻¹ (44% C, 30% Be and 26% N). The lowest vibration that adds 0.1 or more is at 508 cm⁻¹ (62% Be, 24% N and 14% C), and adds 0.14. The polar vibrations' mean frequency, weighted by what each adds and taken over inverse squares, is 616 cm⁻¹. That leaves out those under 383 cm⁻¹, which together add only 0.03.", "The lowest optical vibration's kinetic energy is 61% N, 28% C and 11% Be, and the highest one's 71% C and 28% N.", "The remaining notes are on the crystal's structure and ground state.", "The crystal lies 61 meV per atom above another structure of this formula, one from our own calculations in space group Cmc2_1."]}, "run_times": {"this_property": ["r²SCAN DFPT Γ-point phonons, permittivity and Born charges with their ground state (16 atoms, 81 k-points): 1.9 min on 16 vCPUs (Intel Xeon)."]}}